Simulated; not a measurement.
{"series": "XPS lines: the dangling bonds of one stack, in a stack of Al₂SiO₅ on GaN(0001)", "what_changes": "its site. The atom with the hole differs too, as each member says", "about": "These values are gathered from the members' own records, and the series may have further members that aren't given here. A pair of members is compared in the methods that have both. The methods disagree on it if two put it in opposite orders, each by more than any stated margin, and it's otherwise too close to tell if one is within that margin. Signs are counted likewise. A percentage is null where the mean size is within the margin. Agreement between methods doesn't show that they're right.", "quantities": [{"quantity": "the change that the defect makes in an atom's Ga 2p binding energy, in eV, with the defect in charge 0", "methods_and_checks": ["XPS binding energies by ΔSCF in VASP 6.6.1, with plane waves to 420 eV and PAW potentials, in the screened hybrid HSE06, the meta-GGA r²SCAN and the GGA PBEsol, each self-consistent. A binding energy is the total energy with one core electron taken from one atom, less the ground state's, with the atoms held. The valence electrons relax about the hole. The hole is spherical and has no spin, and the other core electrons are frozen, so there are no multiplets, spin–orbit splittings, satellites or widths. The structures were relaxed beforehand in our DFT code's HSE06. The runs have the one k-point (¼, ¼, ¼). The electron leaves the cell, and the hole's periodic images are removed by this study's own solution of Komsa and Pasquarello's model, with the layers' calculated optical permittivities. That leaves a lone hole at its nearest interface, with the thick layer on each side going on for ever, and with any layer of under 8.5 Å between them as it is. No layer has free carriers. The defect has the lowest form that a search found near its site, from starts that were built by rule or proposed by learned potentials. It's named as it was built, and its bonds show what it became. Only a few of the added and near atoms have a hole. Most near ones were picked for a bond to an added atom or for the largest change of their potential in our DFT code, so they aren't typical. Each charge has the spin that a search for lower electronic states found in our DFT code, and keeps it with the hole. Of the charges that stayed at the defect, those given are up to three that HSE06 has lowest as the Fermi level crosses the gap of GaN, with the one at its top, and the neutral one of a bare O vacancy. None under −4 was tried, and those over +4 only for some impurities and added protons. The defect's own images are removed by that model too, with static permittivities, and its cell is lined up with the clean stack at the far atoms. Each binding energy is calculated as a difference from the same line in a gas. A shift uses no measured value. The valence edge of GaN is its bulk's, at the layer's middle in the clean stack, in each functional's own bands, and a crystal's includes spin–orbit coupling. Its distance from this cell's last filled level is our DFT code's, with r²SCAN's for PBEsol. A measurement from the Fermi level is higher by that level's height over the edge. Against measurements, this study's HSE06 values (r²SCAN's at metals) were off on average by 0.32 eV (28.4%) in 55 shifts of atoms at interfaces or defects (with the right sign in 50 of the 51 of 0.3 eV or more), 0.33 eV (12.1%) in 16 shifts between layers (with the right sign in 16 of the 16 of 0.3 eV or more) and 0.42 eV (42% of a typical shift of 1 eV) in 38 lines counted from another element's or from a metal's Fermi level. Our marks are 25% with nine right signs in ten for each of the first two groups, and 0.5 eV for the third. By those, the first misses. Without GeO₂'s values, whose miss led us to change Ge's PAW file, the first group was 0.29 eV (26.6%) off, and the first misses. 49 more measured values have no calculated one. A measured peak's assignment to a bonding is itself often inferred, and some were measured on another shell, as Ga's and Ge's 3d. Of the shifts in the first two groups, Ga's 6 were 0.39 eV (55%) off, too small. As a test of the frozen core, HSE06's shifts between gas molecules were set against all-electron ΔSCF in PySCF: Ga 2p was, on average over 2 shifts, 0.08 eV (5%) too large. Each value is one atom's, in one small model, and atoms of one bonding differ by a few tenths of an eV in a glass. The core is frozen but for the hole."], "members": [{"member": "a dangling bond on Ga, backed by three N (built at H165), 0.8 Å into the GaN from interface 1: Ga150, 0.0 Å from the defect's centre, with bonds to three N", "HSE06": 0.04, "r²SCAN": -0.01, "PBEsol": 0.03}, {"member": "a dangling bond on N, backed by three Ga (built at H166), 1.2 Å into the GaN from interface 2: Ga17, 1.9 Å from the defect's centre, with bonds to four N", "HSE06": -0.06}]}]}